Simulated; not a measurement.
{"material": "P-3m1 BaMg₂As₂(0001) on P6₃mc GaN(11-20)", "family": "junctions of semiconductors and insulators", "design": {"substrate": "GaN", "film": "BaMg2As2", "fit": 1}, "method": "One abrupt interface between two stoichiometric slabs in vacuum, at 0 K, with the film strained to the substrate. Indices are on the axes of each space group's standard setting. Each crystal was relaxed beforehand in r²SCAN+rVV10 in VASP. The learned potential PET-MAD ranked its faces and endings, and with D3 chose the arrangement, and but for magnetic metals and some other magnets set the film's thinning and inner displacements and each slab's far face, which DFT holds as they are. r²SCAN+rVV10 in our DFT code (PAW, 480 eV, dipole correction) relaxed up to 6 Å on each side of the interface, and the same atoms of each slab alone, for up to three pairs of endings. The values are those of the pair with the highest work of separation less the cost of its two cuts, which is the potential's less what the bare slabs gain in DFT. Band edges are those of the unstrained bulk crystals in HSE06, plus any spin–orbit shift from r²SCAN in VASP, lined up by the atoms' potentials in each slab's middle, and followed to the interface along any field there.", "check_against_measurements": {"summary": "The valence offsets were compared with published measurements on 103 pairs, whatever face was measured, and the conduction offsets on 40, many of them derived from measured gaps. They were 0.91 and 0.93 eV off (root mean square). Half of the valence offsets were within 0.38 eV, but 19 missed by over 1 eV, and the worst by 3.9 eV. Sorted afterwards, those with a face that is said to be made neutral by a partly filled plane, or with a warning of a field, did no better than predicting no change, and those with a gap of over 6 eV were about 1.2 eV off. The work and the dipole are unchecked. About a fifth of the library was added after this comparison: most of its magnets, ordered alloys and semimetals, every crystal of over 24 atoms, and those with Pr, Nd or a noble gas.", "properties": {"valence offset": {"bar": "missed, with a mean error in a change of 0.92 eV, against a bar of 0.35 and 1.76 for predicting no change", "least_change_taken_as_resolved": "0.95 eV"}, "conduction offset": {"bar": "missed, with a mean error in a change of 0.70 eV, against a bar of 0.35 and 1.42 for predicting no change", "least_change_taken_as_resolved": "0.95 eV"}}}, "warnings": ["Nothing tests how far the two crystals would react in time, or whether this interface could be grown. Other faces, endings or oxygen contents can give very different values."], "caution": "Some of these results are doubtful; see the notes after them.", "substrate": {"formula": "GaN", "space_group": "P6_3mc", "lattice_lengths_A": [3.182, 3.182, 5.183], "face": "(11-20)", "cells_in_the_ending": 1, "outer_planes_before_relaxing": "Ga₂N₂, Ga₂N₂ at 1.6 Å", "on_the_relaxed_bare_face": "each element's outermost atom lies at a depth of 0.0 Å for N and 0.2 Å for Ga", "hse06_gap_eV": 3.2, "r2scan_rvv10_gap_without_spin_orbit_coupling_eV": 2.32, "spin_orbit_coupling_included": true, "bare_ionisation_energy_eV": 6.62, "bare_electron_affinity_eV": 3.43}, "film": {"formula": "BaMg2As2", "space_group": "P-3m1", "lattice_lengths_A": [4.468, 4.468, 7.729], "face": "(0001)", "cells_in_the_ending": 1, "outer_planes_before_relaxing": "Mg, As at 0.8 Å, Ba at 2.9 Å", "on_the_relaxed_bare_face": "each element's outermost atom lies at a depth of 0.0 Å for Mg, 0.6 Å for As and 2.8 Å for Ba", "note": "The lattice lengths are the unstrained crystal's, and the bare levels the strained film's.", "hse06_gap_eV": 1.57, "r2scan_rvv10_gap_without_spin_orbit_coupling_eV": 1.4, "spin_orbit_coupling_included": true, "bare_ionisation_energy_eV": 4.21, "bare_electron_affinity_eV": 2.63}, "fit": "5 cells of BaMg₂As₂(0001) on 3 of GaN(11-20), with [1-100] along [1-101], in 85.7 Å² and 219 atoms; the film is strained by +3.2% and −4.0% in the plane and +0.5% along its normal", "values": {"valence_offset_eV": 0.82, "conduction_offset_eV": -0.8, "work_of_separation_J_per_m2": 1.57, "shortest_distance_across_A": 2.0, "interface_dipole_eV": -1.6, "alignment": "straddling (type I), with the lower conduction edge in BaMg₂As₂ and the higher valence edge in BaMg₂As₂"}, "standard_errors": {}, "definitions": {"valence_offset_eV": "The film's valence edge less the substrate's.", "conduction_offset_eV": "The film's conduction edge less the substrate's.", "work_of_separation_J_per_m2": "The energy to part the interface into two relaxed slabs, with the film still strained.", "shortest_distance_across_A": "The shortest distance between an atom of the substrate and one of the film.", "interface_dipole_eV": "How far joining raises the film's levels against the substrate's, from where a common vacuum level puts them."}, "search": ["the learned potential PET-MAD, with D3's dispersion, relaxed 32 placings, and has a work of separation of 1.56 J/m² for this one", "GaN ends, before relaxing and in one cell of its face, in Ga₂N₂, Ga₂N₂ at 1.6 Å", "BaMg₂As₂ ends, before relaxing and in one cell of its face, in Mg, As at 0.8 Å, Ba at 2.9 Å"], "other_endings": [], "bonding": "shortest distance across 2.00 Å (Mg–N, the film's atom first); contacts within 1.17 times their covalent radii and 0.7 Å of both atoms' shortest: Mg–N 5.8 per nm² at 2.00–2.04 Å, As–Ga 3.5 per nm² at 2.64–2.65 Å", "structure": {"cell_A": [[5.183, 5.512, 0.0], [-10.366, 5.512, 0.0], [0.0, 0.0, 53.76]], "symbols": "Ga Ga N N Ga Ga N N Ga Ga N N Ga Ga N N Ga Ga N N Ga Ga N N Ga Ga N N Ga Ga N N Ga Ga N N Ga Ga N N Ga Ga N N Ga Ga N N Ga Ga N N Ga Ga N N Ga Ga N N Ga Ga N N Ga Ga N N Ga Ga N N Ga Ga N N Ga Ga N N Ga Ga N N Ga Ga N N Ga Ga N N Ga Ga N N Ga Ga N N Ga Ga N N Ga Ga N N Ga Ga N N Ga Ga N N Ga Ga N N Ga Ga N N Ga Ga N N Ga Ga N N Ga Ga N N Ga Ga N N Ga Ga N N Mg As Ba As Mg Mg As Ba As Mg Mg As Ba As Mg Mg As Ba As Mg Mg As Ba As Mg Mg As Ba As Mg Mg As Ba As Mg Mg As Ba As Mg Mg As Ba As Mg Mg As Ba As Mg Mg As Ba As Mg Mg As Ba As Mg Mg As Ba As Mg Mg As Ba As Mg Mg As Ba As Mg", "substrate_atoms": 144, "positions_from_the_learned_potential_A": [[-0.13, 6.24, 6.81], [-7.9, 4.78, 6.81], [-1.93, 6.45, 6.58], [-4.52, 10.09, 6.58], [-5.18, 3.65, 8.13], [-2.59, 7.37, 8.13], [-1.95, 9.19, 8.17], [-4.54, 7.35, 8.17], [-0.01, 6.42, 9.79], [-7.78, 4.6, 9.79], [-1.96, 6.44, 9.76], [-4.55, 10.09, 9.76], [-5.18, 3.67, 11.36], [-2.59, 7.35, 11.36], [-1.95, 9.19, 11.36], [-4.54, 7.35, 11.36], [-0.0, 6.43, 12.95], [-7.77, 4.59, 12.95], [-1.95, 6.43, 12.95], [-4.54, 10.11, 12.95], [-5.18, 3.67, 14.54], [-2.59, 7.35, 14.54], [-1.95, 9.19, 14.54], [-4.54, 7.35, 14.54], [-0.0, 6.43, 16.13], [-7.77, 4.59, 16.13], [-1.95, 6.43, 16.13], [-4.54, 10.11, 16.13], [-5.18, 3.67, 17.72], [-2.59, 7.35, 17.72], [-1.95, 9.19, 17.72], [-4.54, 7.35, 17.72], [0.0, 6.43, 19.3], [-7.78, 4.6, 19.3], [-1.95, 6.43, 19.31], [-4.55, 10.11, 19.31], [-5.19, 3.68, 20.84], [-2.61, 7.36, 20.89], [-1.95, 9.18, 20.88], [-4.55, 7.35, 20.87], [0.01, 6.42, 22.46], [-7.82, 4.59, 22.46], [-1.93, 6.45, 22.5], [-4.57, 10.12, 22.5], [-5.33, 3.55, 23.77], [-2.65, 7.37, 24.07], [-1.97, 9.19, 24.02], [-4.49, 7.37, 23.97], [-5.31, 6.24, 6.81], [2.46, 4.78, 6.81], [-7.12, 6.45, 6.58], [0.66, 4.57, 6.58], [-5.18, 9.17, 8.13], [-7.77, 7.37, 8.13], [3.23, 3.68, 8.17], [0.64, 1.84, 8.17], [-5.19, 6.42, 9.79], [2.59, 4.6, 9.79], [-7.14, 6.44, 9.76], [0.63, 4.58, 9.76], [-5.18, 9.19, 11.36], [-7.77, 7.35, 11.36], [3.23, 3.67, 11.36], [0.64, 1.84, 11.36], [-5.18, 6.43, 12.95], [2.59, 4.59, 12.95], [-7.14, 6.43, 12.95], [0.64, 4.59, 12.95], [-5.18, 9.19, 14.54], [-7.77, 7.35, 14.54], [3.23, 3.67, 14.54], [0.64, 1.84, 14.54], [-5.18, 6.43, 16.13], [2.59, 4.59, 16.13], [-7.14, 6.43, 16.13], [0.64, 4.59, 16.13], [-5.18, 9.19, 17.72], [-7.77, 7.35, 17.72], [3.23, 3.67, 17.72], [0.64, 1.84, 17.72], [-5.19, 6.44, 19.3], [2.59, 4.59, 19.31], [-7.14, 6.43, 19.31], [0.64, 4.6, 19.31], [-5.19, 9.18, 20.89], [-7.78, 7.35, 20.91], [3.22, 3.68, 20.9], [0.63, 1.83, 20.9], [-5.18, 6.45, 22.5], [2.62, 4.58, 22.53], [-7.13, 6.38, 22.47], [0.68, 4.61, 22.48], [-5.24, 9.06, 24.01], [-7.76, 7.23, 24.09], [3.23, 3.56, 24.0], [0.66, 1.82, 24.05], [-0.13, 0.73, 6.81], [-2.72, 4.78, 6.81], [3.25, 6.45, 6.58], [-4.52, 4.57, 6.58], [-0.0, 3.65, 8.13], [-2.59, 1.86, 8.13], [-1.95, 3.68, 8.17], [0.64, 7.35, 8.17], [-0.01, 0.91, 9.79], [-2.6, 4.6, 9.79], [3.22, 6.44, 9.76], [-4.55, 4.58, 9.76], [-0.0, 3.67, 11.36], [-2.59, 1.84, 11.36], [-1.95, 3.67, 11.36], [0.64, 7.35, 11.36], [-0.0, 0.92, 12.95], [-2.59, 4.59, 12.95], [3.23, 6.43, 12.95], [-4.54, 4.59, 12.95], [-0.0, 3.67, 14.54], [-2.59, 1.84, 14.54], [-1.95, 3.67, 14.54], [0.64, 7.35, 14.54], [-0.0, 0.92, 16.13], [-2.59, 4.59, 16.13], [3.23, 6.43, 16.13], [-4.54, 4.59, 16.13], [-0.0, 3.67, 17.72], [-2.59, 1.84, 17.72], [-1.95, 3.67, 17.72], [0.64, 7.35, 17.72], [0.0, 0.92, 19.31], [-2.59, 4.6, 19.29], [3.23, 6.43, 19.32], [-4.54, 4.61, 19.29], [0.01, 3.67, 20.89], [-2.58, 1.84, 20.91], [-1.94, 3.68, 20.87], [0.65, 7.36, 20.88], [-0.01, 0.92, 22.52], [-2.56, 4.63, 22.44], [3.22, 6.45, 22.57], [-4.52, 4.61, 22.46], [0.08, 3.64, 24.01], [-2.64, 2.03, 24.04], [-1.86, 3.75, 23.96], [0.65, 7.39, 24.01], [-2.14, 7.04, 47.18], [0.29, 6.27, 46.59], [-1.44, 4.44, 44.38], [-2.12, 6.99, 42.27], [0.3, 6.22, 41.46], [-2.13, 7.02, 39.57], [0.3, 6.25, 38.76], [-1.43, 4.41, 36.63], [-2.12, 6.99, 34.5], [0.3, 6.22, 33.7], [-2.13, 7.02, 31.8], [0.3, 6.25, 31.0], [-1.42, 4.4, 29.03], [-2.08, 7.05, 26.63], [0.37, 6.62, 25.88], [-5.25, 10.35, 47.18], [-2.82, 9.57, 46.59], [-4.54, 7.75, 44.38], [-5.23, 10.29, 42.27], [-2.81, 9.53, 41.46], [-5.24, 10.32, 39.57], [-2.81, 9.56, 38.76], [-4.54, 7.72, 36.63], [-5.23, 10.29, 34.5], [-2.81, 9.53, 33.7], [-5.24, 10.32, 31.8], [-2.81, 9.56, 31.0], [-4.62, 7.61, 28.6], [-5.12, 10.17, 26.77], [-7.87, 4.25, 25.84], [-6.28, 5.94, 47.18], [-3.85, 5.16, 46.59], [-5.58, 3.34, 44.38], [-6.27, 5.88, 42.27], [-3.84, 5.12, 41.46], [-6.28, 5.91, 39.57], [-3.85, 5.15, 38.76], [-5.58, 3.31, 36.63], [-6.27, 5.88, 34.5], [-3.84, 5.12, 33.7], [-6.28, 5.91, 31.8], [-3.85, 5.15, 31.0], [-5.51, 3.28, 28.81], [-6.81, 6.5, 26.41], [-2.15, 4.58, 25.76], [-3.17, 2.63, 47.18], [-0.75, 1.86, 46.59], [2.71, 5.54, 44.38], [-3.16, 2.58, 42.27], [-0.73, 1.81, 41.46], [-3.17, 2.61, 39.57], [-0.74, 1.84, 38.76], [2.71, 5.52, 36.63], [-3.16, 2.58, 34.5], [-0.73, 1.81, 33.7], [-3.17, 2.61, 31.8], [-0.74, 1.84, 31.0], [2.74, 5.46, 28.92], [-2.75, 2.33, 26.87], [-0.11, 1.53, 25.91], [0.97, 3.73, 47.18], [-6.96, 8.47, 46.59], [-8.69, 6.64, 44.38], [0.99, 3.68, 42.27], [-6.95, 8.43, 41.46], [0.98, 3.71, 39.57], [-6.96, 8.46, 38.76], [-8.69, 6.62, 36.63], [0.99, 3.68, 34.5], [-6.95, 8.43, 33.7], [0.98, 3.71, 31.8], [-6.96, 8.46, 31.0], [-8.71, 6.55, 28.97], [0.6, 4.09, 26.55], [3.05, 3.6, 25.99]], "relaxed_positions_A": [[-0.13, 6.24, 6.81], [-7.9, 4.78, 6.81], [-1.93, 6.45, 6.58], [-4.52, 10.09, 6.58], [-5.18, 3.65, 8.13], [-2.59, 7.37, 8.13], [-1.95, 9.19, 8.17], [-4.54, 7.35, 8.17], [-0.01, 6.42, 9.79], [-7.78, 4.6, 9.79], [-1.96, 6.44, 9.76], [-4.55, 10.09, 9.76], [-5.18, 3.67, 11.36], [-2.59, 7.35, 11.36], [-1.95, 9.19, 11.36], [-4.54, 7.35, 11.36], [-0.0, 6.43, 12.95], [-7.77, 4.59, 12.95], [-1.95, 6.43, 12.95], [-4.54, 10.11, 12.95], [-5.18, 3.67, 14.54], [-2.59, 7.35, 14.54], [-1.95, 9.19, 14.54], [-4.54, 7.35, 14.54], [-0.0, 6.43, 16.13], [-7.77, 4.59, 16.13], [-1.95, 6.43, 16.13], [-4.54, 10.11, 16.13], [-5.18, 3.67, 17.72], [-2.59, 7.35, 17.72], [-1.95, 9.19, 17.72], [-4.54, 7.35, 17.72], [0.0, 6.43, 19.3], [-7.78, 4.6, 19.3], [-1.95, 6.43, 19.31], [-4.55, 10.11, 19.31], [-5.19, 3.67, 20.85], [-2.61, 7.36, 20.9], [-1.95, 9.18, 20.88], [-4.55, 7.35, 20.87], [0.01, 6.42, 22.46], [-7.81, 4.59, 22.46], [-1.93, 6.44, 22.5], [-4.57, 10.12, 22.5], [-5.33, 3.56, 23.79], [-2.65, 7.37, 24.07], [-1.97, 9.19, 24.02], [-4.49, 7.38, 23.97], [-5.31, 6.24, 6.81], [2.46, 4.78, 6.81], [-7.12, 6.45, 6.58], [0.66, 4.57, 6.58], [-5.18, 9.17, 8.13], [-7.77, 7.37, 8.13], [3.23, 3.68, 8.17], [0.64, 1.84, 8.17], [-5.19, 6.42, 9.79], [2.59, 4.6, 9.79], [-7.14, 6.44, 9.76], [0.63, 4.58, 9.76], [-5.18, 9.19, 11.36], [-7.77, 7.35, 11.36], [3.23, 3.67, 11.36], [0.64, 1.84, 11.36], [-5.18, 6.43, 12.95], [2.59, 4.59, 12.95], [-7.14, 6.43, 12.95], [0.64, 4.59, 12.95], [-5.18, 9.19, 14.54], [-7.77, 7.35, 14.54], [3.23, 3.67, 14.54], [0.64, 1.84, 14.54], [-5.18, 6.43, 16.13], [2.59, 4.59, 16.13], [-7.14, 6.43, 16.13], [0.64, 4.59, 16.13], [-5.18, 9.19, 17.72], [-7.77, 7.35, 17.72], [3.23, 3.67, 17.72], [0.64, 1.84, 17.72], [-5.19, 6.44, 19.3], [2.59, 4.59, 19.31], [-7.14, 6.43, 19.31], [0.64, 4.59, 19.31], [-5.19, 9.18, 20.9], [-7.78, 7.36, 20.91], [3.23, 3.68, 20.9], [0.63, 1.84, 20.9], [-5.19, 6.45, 22.5], [2.62, 4.58, 22.54], [-7.13, 6.39, 22.47], [0.68, 4.61, 22.48], [-5.24, 9.07, 24.01], [-7.76, 7.23, 24.09], [3.23, 3.56, 24.01], [0.65, 1.81, 24.07], [-0.13, 0.73, 6.81], [-2.72, 4.78, 6.81], [3.25, 6.45, 6.58], [-4.52, 4.57, 6.58], [-0.0, 3.65, 8.13], [-2.59, 1.86, 8.13], [-1.95, 3.68, 8.17], [0.64, 7.35, 8.17], [-0.01, 0.91, 9.79], [-2.6, 4.6, 9.79], [3.22, 6.44, 9.76], [-4.55, 4.58, 9.76], [-0.0, 3.67, 11.36], [-2.59, 1.84, 11.36], [-1.95, 3.67, 11.36], [0.64, 7.35, 11.36], [-0.0, 0.92, 12.95], [-2.59, 4.59, 12.95], [3.23, 6.43, 12.95], [-4.54, 4.59, 12.95], [-0.0, 3.67, 14.54], [-2.59, 1.84, 14.54], [-1.95, 3.67, 14.54], [0.64, 7.35, 14.54], [-0.0, 0.92, 16.13], [-2.59, 4.59, 16.13], [3.23, 6.43, 16.13], [-4.54, 4.59, 16.13], [-0.0, 3.67, 17.72], [-2.59, 1.84, 17.72], [-1.95, 3.67, 17.72], [0.64, 7.35, 17.72], [0.0, 0.92, 19.31], [-2.59, 4.6, 19.3], [3.23, 6.43, 19.32], [-4.54, 4.6, 19.29], [0.01, 3.67, 20.9], [-2.58, 1.84, 20.91], [-1.94, 3.67, 20.87], [0.65, 7.36, 20.88], [-0.0, 0.92, 22.52], [-2.56, 4.63, 22.44], [3.22, 6.44, 22.57], [-4.52, 4.61, 22.46], [0.08, 3.64, 24.03], [-2.65, 2.03, 24.03], [-1.86, 3.75, 23.97], [0.64, 7.38, 24.01], [-2.14, 7.05, 47.18], [0.29, 6.28, 46.59], [-1.44, 4.45, 44.39], [-2.12, 7.0, 42.27], [0.3, 6.23, 41.46], [-2.13, 7.02, 39.57], [0.3, 6.26, 38.76], [-1.43, 4.42, 36.63], [-2.12, 7.0, 34.5], [0.3, 6.23, 33.7], [-2.13, 7.02, 31.8], [0.3, 6.26, 31.0], [-1.42, 4.4, 29.03], [-2.09, 7.04, 26.64], [0.37, 6.62, 25.89], [-5.25, 10.36, 47.18], [-2.82, 9.58, 46.59], [-4.55, 7.75, 44.39], [-5.23, 10.3, 42.27], [-2.81, 9.54, 41.46], [-5.24, 10.33, 39.57], [-2.81, 9.57, 38.76], [-4.54, 7.73, 36.63], [-5.23, 10.3, 34.5], [-2.81, 9.54, 33.7], [-5.24, 10.33, 31.8], [-2.81, 9.57, 31.0], [-4.62, 7.61, 28.61], [-5.11, 10.17, 26.76], [-7.85, 4.23, 25.86], [-6.28, 5.95, 47.18], [-3.86, 5.17, 46.59], [-5.58, 3.34, 44.39], [-6.27, 5.89, 42.27], [-3.85, 5.13, 41.46], [-6.28, 5.92, 39.57], [-3.85, 5.16, 38.76], [-5.58, 3.32, 36.63], [-6.27, 5.89, 34.5], [-3.85, 5.13, 33.7], [-6.28, 5.92, 31.8], [-3.85, 5.16, 31.0], [-5.52, 3.3, 28.8], [-6.75, 6.46, 26.41], [-2.19, 4.58, 25.76], [-3.17, 2.64, 47.18], [-0.75, 1.87, 46.59], [2.71, 5.55, 44.39], [-3.16, 2.59, 42.27], [-0.74, 1.82, 41.46], [-3.17, 2.61, 39.57], [-0.74, 1.85, 38.76], [2.71, 5.52, 36.63], [-3.16, 2.59, 34.5], [-0.74, 1.82, 33.7], [-3.17, 2.61, 31.8], [-0.74, 1.85, 31.0], [2.75, 5.46, 28.92], [-2.77, 2.33, 26.89], [-0.16, 1.54, 25.92], [0.97, 3.74, 47.18], [-6.97, 8.48, 46.59], [-8.69, 6.65, 44.39], [0.99, 3.69, 42.27], [-6.96, 8.43, 41.46], [0.98, 3.72, 39.57], [-6.96, 8.46, 38.76], [-8.69, 6.63, 36.63], [0.99, 3.69, 34.5], [-6.96, 8.43, 33.7], [0.98, 3.72, 31.8], [-6.96, 8.46, 31.0], [-8.7, 6.56, 28.96], [0.61, 4.09, 26.57], [3.07, 3.58, 26.01]], "largest_force_eV_per_A": 0.046}, "notes_on_the_results": {"warnings": ["The joined cell has rearranged, moving an atom of Mg in BaMg₂As₂ by 1.8 Å, and another search could end elsewhere."]}, "run_times": ["structure search with the learned potential PET-MAD and D3 (219 atoms): 391 s on 16 vCPUs (Intel Xeon).", "r²SCAN+rVV10 potentials and edges of a bulk crystal in our DFT code, 2 runs (4 to 5 atoms): 4 to 6 s each on 16 vCPUs (AMD EPYC, Intel Xeon).", "HSE06 band edges of a bulk crystal in our DFT code, 2 runs (4 to 5 atoms): 6 to 9 s each on 16 vCPUs (AMD EPYC, Intel Xeon).", "r²SCAN+rVV10 relaxation of a slab in our DFT code, 3 runs (75 to 219 atoms): 77 to 877 s each on 16 vCPUs (Intel Xeon).", "r²SCAN+rVV10 single point of a slab in our DFT code, 3 runs (75 to 219 atoms): 102 to 582 s each on 16 vCPUs (Intel Xeon)."]}